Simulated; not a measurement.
{"property": "how strain changes a point defect's energies", "host": "β-Ga2O3", "formula": "Ga2O3", "defect": "an interstitial H", "symbol": "H_i", "method": "Plane-wave PAW DFT, in a supercell of 170 sites with one k-point away from Γ, Gaussian smearing of 0.01 eV and no symmetry, at 0 K and without vibrations, dispersion or spin–orbit coupling. Each charge starts from its own lowest site, structure and spin, which a search of many sites, rebonded shapes and random moves had found in r²SCAN and HSE06, without strain and with an older build. HSE06 relaxed the atoms to 0.005 eV/Å without strain, and to 0.01 at each strain of the series. DD-r²SCAN and r²SCAN each moved the atoms again, without strain. Each method has its own lattice and elastic constants, and its cutoff's middle is 510 eV in HSE06, 570 eV in DD-r²SCAN and 570 eV in r²SCAN. DD-r²SCAN is a dielectric-dependent global hybrid on r²SCAN, whose 26.5% of exact exchange is the inverse of r²SCAN's optical permittivity. G₀W₀ gives only the slope of the host's gap, on r²SCAN's orbitals and lattice and among 4×2×2 k-points, and warned that its gap or screening isn't converged. Each relaxed cell was searched for lower electronic states. A strained one starts from the unstrained structure and magnetic order, so another form may come lower under strain. Dipoles come from the stress less the perfect supercell's, averaged over the defect's own symmetry. Charged formation energies have Kumagai and Oba's correction, with r²SCAN's static permittivity and its slope in the strain. Their dipoles take the band edge's own slope, in place of the program's estimated offset.", "known_error": "Against measurements, and as a share of their mean size, HSE06 missed the volumes of 12 dopants in Si, Ge, GaAs and diamond by 20% on average, the pressure shifts of 16 levels in Si, Ge, GaAs and InP by 19%, and the traceless dipoles of 6 defects in Si and diamond by 26%, with every clear sign right. Most of those levels' shifts are largely the band's own. No other host was checked, and so no oxide or nitride.", "definitions": "Strain and stress are positive in tension. The conventional cell's a lies along x and its b in the plane of x and y, and tensors are listed as xx, yy, zz, yz, xz and xy. The elastic dipole is minus the formation energy's slope in the strain, with the atoms' chemical potentials fixed. The relaxation volume is that energy's slope in the pressure, where 1 Å³ is 6.24 meV/GPa. It's the crystal's change of volume at a fixed number of sites. An atom's listed neighbours are only its nearest, and may leave out bonds that are over about a tenth longer. A charged defect's values depend on where its electrons go, and have the Fermi level tied to the valence band's top unless they name the conduction band. Where a strain splits either edge, dipoles and slopes take its mean, while the series takes the highest valence state and the lowest conduction one. Under biaxial strain the crystal is a film on the named plane with a free face, and under uniaxial stress a bar along the named direction with free sides, both by linear elasticity. The values hold only for the printed form and its copies under the host's symmetry. Any form on an unlike site or along an unlike bond wasn't strained, though it can lie close in energy and have slopes of the other sign.", "notes": [], "host_crystal": {"space_group": "C2/m", "a_b_c_Å": {"HSE06": [12.279, 3.042, 5.808], "DD-r²SCAN": [12.163, 3.017, 5.77], "r²SCAN": [12.256, 3.04, 5.809]}, "β_in_HSE06_degrees": 103.8, "volume_per_atom_Å3": {"HSE06": 10.53, "DD-r²SCAN": 10.28, "r²SCAN": 10.51}, "bulk_modulus_GPa": {"HSE06": 181, "DD-r²SCAN": 197, "r²SCAN": 181}, "elastic_constants_in_HSE06_GPa": {"C11": 246, "C12": 127, "C13": 135, "C15": -19, "C22": 357, "C23": 81, "C25": 14, "C33": 358, "C35": 8, "C44": 52, "C46": 18, "C55": 76, "C66": 99}, "band_gap_eV": {"HSE06": 4.19, "DD-r²SCAN": 5.74, "r²SCAN": 3.02}, "gap_under_pressure_meV_per_GPa": {"HSE06": 46.3, "DD-r²SCAN": 44.7, "r²SCAN": 45.0, "G₀W₀": 53.8}, "dipole_to_add_per_unit_charge_for_the_conduction_band_in_HSE06_eV": [8.4, 7.8, 9.0, 0.0, -0.6, 0.0]}, "states": [{"charge": 1, "net_spin_μB": 0, "structure_in_HSE06": {"point_group_within_0.1_Å": "m", "in_words": "One H lies between the sites, with 1 O at 1.05 Å.", "nearest_atoms_Å": ["H 0.00 0.00 0.00", "O 0.17 0.00 -1.03"]}, "Bader_charges_and_volumes_in_HSE06": "H +0.64 e and 1.0 Å³; the perfect host's Ga +2.01 e and 7.7 Å³; the perfect host's O -1.34 e and 12.4 Å³", "elastic_dipole_eV": {"HSE06": [3.5, 2.6, 3.7, 0.0, 0.9, 0.0], "DD-r²SCAN": [3.3, 2.7, 4.0, 0.0, 0.9, 0.0], "r²SCAN": [2.9, 2.4, 3.8, 0.0, 0.7, 0.0]}, "relaxation_volume_Å3": {"HSE06": 2.9, "DD-r²SCAN": 2.7, "r²SCAN": 2.7}, "relaxation_volume_with_the_Fermi_level_at_the_conduction_band_Å3": {"HSE06": 10.3, "DD-r²SCAN": 9.9, "r²SCAN": 9.9}, "slopes_of_the_formation_energy": {"meV_per_%_of_biaxial_strain": {"(0 0 1)": {"HSE06": -39, "DD-r²SCAN": -36, "r²SCAN": -31}}, "meV_per_%_of_strain_under_uniaxial_stress": {"[1 0 0]": {"HSE06": -18, "DD-r²SCAN": -16, "r²SCAN": -12}}}}], "agreement_of_the_methods": "Each of the defect's volumes and slopes has 3 methods. Of the 4 that aren't close to zero, they agree on every sign, and their range is a median 15% of the largest size.", "series_in_HSE06": {"hydrostatic_pressure": {"volume_change_%": [-1.5, 0.0, 1.5], "pressure_GPa": [2.8, 0.0, -2.63], "band_gap_eV": [4.316, 4.19, 4.065], "charge_+1": {"change_in_formation_energy_meV": [49, 0, -50], "the_same_at_the_conduction_band_meV": [175, 0, -176], "mean_distance_from_H_to_its_1_nearest_O_Å": [1.048, 1.046, 1.043]}}, "biaxial_strain_on_(0 0 1)": {"strain_%": [-2.0, -1.0, 0.0, 1.0, 2.0], "stress_GPa": [-7.17, -3.62, 0.0, 3.62, 7.17], "volume_change_per_unit_strain": 1.39, "band_gap_eV": [4.386, 4.293, 4.19, 4.038, 3.861], "rise_of_the_valence_top_beyond_its_mean_slope_meV": [-2, -1, 0, 41, 98], "charge_+1": {"change_in_formation_energy_meV": [64, 35, 0, -1, 7], "the_same_at_the_conduction_band_meV": [260, 138, 0, -153, -322], "mean_distance_from_H_to_its_1_nearest_O_Å": [1.037, 1.043, 1.046, 1.048, 1.05]}}, "uniaxial_stress_along_[1 0 0]": {"strain_%": [-1.0, 0.0, 1.0], "stress_GPa": [-1.6, 0.0, 1.59], "volume_change_per_unit_strain": 0.39, "band_gap_eV": [4.221, 4.19, 4.157], "charge_+1": {"change_in_formation_energy_meV": [17, 0, -16], "the_same_at_the_conduction_band_meV": [47, 0, -50], "mean_distance_from_H_to_its_1_nearest_O_Å": [1.043, 1.046, 1.048]}}}, "run_times": ["HSE06 relaxation and search for lower states of the perfect supercell, in the DFT code (170 atoms): 29 s on one H200.", "HSE06 relaxation and search for lower states, in the DFT code (171 atoms): 42 s on one H200.", "HSE06 relaxations and searches for lower states under strain of the perfect supercell, in the DFT code, 2 runs (170 atoms): 53 to 57 s each on one H200.", "HSE06 relaxations and searches for lower states under strain of the perfect supercell, in the DFT code (170 atoms): 91 s on one H100.", "HSE06 relaxations and searches for lower states under strain, in the DFT code (171 atoms): 177 s on one H200.", "DD-r²SCAN relaxation and search for lower states of the perfect supercell, in the DFT code (170 atoms): 42 s on one H200.", "DD-r²SCAN relaxation and search for lower states, in the DFT code (171 atoms): 45 s on one H200.", "r²SCAN relaxation and search for lower states of the perfect supercell, in the DFT code (170 atoms): 139 s on 8 vCPUs (AMD EPYC).", "r²SCAN relaxation and search for lower states, in the DFT code (171 atoms): 120 s on 8 vCPUs (AMD EPYC)."]}